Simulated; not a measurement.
{"property": "segregation of a dopant, solute or vacancy to a planar fault", "host": "W", "host_structure": "bcc", "fault": "top of the slip by 1/2[1 1 -1] on (1 1 2)", "guest": "Ge on a site of W", "series": ["Guests on sites of W at the top of the slip by 1/2[1 1 -1] on (1 1 2) in bcc W"], "definition": "A segregation energy is that of the cell with the guest at a site, less that with it at the reference, 11.1 Å from the fault's middle. A negative one means that the fault binds the guest. The crystal has slipped by 0.43 of the vector, where its energy is highest, so a negative one lowers the barrier to slip.", "method": "r²SCAN, with plane waves and PAW, in a fixed periodic cell of 102 sites, in which the faults lie 22 Å apart and the guest 9.0 Å from its images. The learned potential PET-MAD, which knows no charge, relaxed 15 starts, with the guest or its neighbours pushed off each site. r²SCAN relaxed every atom, from each ideal site, keeping each start's symmetry, with each atomic plane's centre held sideways. The plane waves faded out smoothly about a cutoff of 360 eV, with Gaussian smearing of 0.2 eV, and energies are taken to zero width. It was relaxed on 4×4×1 k-points, and its energy is on 7×7×2. The DFT code's search for lower electronic states ran on each final structure, on the coarser mesh, and included magnetic ones. PBEsol and RPBE repeated the main sites as single points on r²SCAN's structures, at 330 and 330 eV. The structures were scaled by 0.995 for PBEsol and 1.009 for RPBE, which brings the pure host to that functional's own volume. There is no spin–orbit coupling, and no vibration or temperature. Neighbours are listed out to 3.35 Å, or to 1.22 times the nearest one's distance if that is more.", "known_errors": "These segregation energies haven't been checked against measurements. Wider or longer cells, or denser k-meshes, moved the energies of ten substitutional solutes in nonmagnetic elemental metals by 0.005 eV (5%) on average, and at most by 0.02. Larger cells weren't tried in compounds. A search with three times the starts and no symmetry changed one of 13 cases drawn at random, none of them an interstitial, by over 0.01 eV. That was Ni in TiN, by 0.06, which can leave its site in several directions. A metal's expansion is an estimate, corrected by the finer mesh's stress and a guessed stiffness, and can differ by 0.05 Å from its relaxed structure's.", "segregation_energy_on_the_site_nearest_the_fault's_middle_eV": {"r2SCAN": -1.304, "PBEsol": -1.219, "RPBE": -1.198}, "agreement": "The methods agree on the sign. They span 0.106, or 9% of their mean size.", "sites": [{"height_ang": -0.75, "segregation_energy_eV": {"r2SCAN": -1.304, "PBEsol": -1.219, "RPBE": -1.198}, "r2SCAN": {"without_the_guest": {"neighbours_ang": "2 W at 2.713, 5 W at 2.743, 1 W at 2.869, 3 W at 3.168", "bader_charge_e": -0.03}, "neighbours_ang": "1 W at 2.668, 4 W at 2.685, 1 W at 2.767, 1 W at 2.835, 1 W at 2.886, 1 W at 3.074, 2 W at 3.121", "move_off_the_site_ang": 0.09, "bader_charge_e": -0.51, "segregation_on_the_coarser_mesh_eV": -1.327}}, {"height_ang": -2.04, "segregation_energy_eV": {"r2SCAN": -0.332, "PBEsol": -0.286, "RPBE": -0.287}, "r2SCAN": {"without_the_guest": {"neighbours_ang": "1 W at 2.736, 4 W at 2.743, 2 W at 2.747, 1 W at 2.869, 1 W at 3.162, 4 W at 3.169", "bader_charge_e": 0.03}, "neighbours_ang": "2 W at 2.752, 2 W at 2.760, 2 W at 2.771, 1 W at 2.788, 1 W at 2.817, 2 W at 3.143, 2 W at 3.156, 1 W at 3.166", "move_off_the_site_ang": 0.03, "bader_charge_e": -0.46, "segregation_on_the_coarser_mesh_eV": -0.371}}, {"height_ang": -3.34, "segregation_energy_eV": {"r2SCAN": 0.125}, "r2SCAN": {"without_the_guest": {"neighbours_ang": "1 W at 2.732, 2 W at 2.738, 5 W at 2.745, 1 W at 3.158, 2 W at 3.163, 3 W at 3.170", "bader_charge_e": 0.01}, "neighbours_ang": "2 W at 2.742, 2 W at 2.762, 2 W at 2.773, 2 W at 2.777, 1 W at 3.128, 3 W at 3.139, 2 W at 3.160", "move_off_the_site_ang": 0.01, "bader_charge_e": -0.43, "segregation_on_the_coarser_mesh_eV": 0.086}}, {"height_ang": -9.8, "segregation_energy_eV": {"r2SCAN": 0.022}, "r2SCAN": {"without_the_guest": {"neighbours_ang": "8 W at 2.744, 6 W at 3.169", "bader_charge_e": 0.0}, "neighbours_ang": "1 W at 2.759, 7 W at 2.769, 2 W at 3.147, 4 W at 3.152", "move_off_the_site_ang": 0.0, "bader_charge_e": -0.43, "segregation_on_the_coarser_mesh_eV": -0.004}}, {"height_ang": -11.09, "role": "the reference", "stands_at_eV": 0.0, "r2SCAN": {"without_the_guest": {"neighbours_ang": "8 W at 2.744, 6 W at 3.169", "bader_charge_e": 0.0}, "neighbours_ang": "2 W at 2.762, 6 W at 2.769, 6 W at 3.150", "move_off_the_site_ang": 0.0, "bader_charge_e": -0.43}}], "relaxation_volume_at_the_reference_from_the_cell's_pressure_r2SCAN_ang3": -1.5, "clean_fault_r2SCAN": {"energy_mJ_per_m2": 2019, "expansion_along_the_normal_ang": 0.19, "volume_for_each_site_ang3": 16.05}, "perfect_crystal_r2SCAN": {"space_group": "Im-3m (229)", "unstrained_cell_to_which_the_indices_refer": {"a_ang": 3.169, "b_ang": 3.169, "c_ang": 3.169, "alpha": 90.0, "beta": 90.0, "gamma": 90.0}, "bulk_modulus_at_fixed_shape_and_sites_GPa": 319}, "structures_r2SCAN": {"about": "The atoms are those nearest the guest, in Å from it, with z along the fault's normal.", "cell_ang": [[0.0, -8.963, 0.0], [8.233, 4.482, 0.0], [0.65, -2.241, 22.181]], "at_a_height_of_-0.75_ang": ["Ge 0.000 0.000 0.000", "W 0.948 -0.001 -2.494", "W -0.881 2.242 -1.184", "W -0.262 2.184 1.540", "W -0.885 -2.241 -1.184", "W -0.262 -2.187 1.539", "W -2.766 0.003 0.083", "W 2.834 -0.002 0.077", "W 0.671 -0.001 2.807", "W -1.804 0.001 -2.489", "W 1.843 -2.226 -1.175", "W 1.848 2.226 -1.173", "W -2.093 0.000 2.913", "W 2.518 2.273 1.607", "W 2.524 -2.271 1.606", "W -2.979 -2.235 1.589", "W -2.985 2.237 1.589", "W 0.024 2.244 -3.773", "W 0.024 -2.243 -3.774", "W -3.634 -2.234 -1.200", "W -3.633 2.235 -1.200", "W 3.410 0.001 2.853", "W 3.690 -0.001 -2.499", "W 0.046 4.480 0.087", "W -1.151 -2.239 4.160", "W -1.151 2.240 4.160", "W 1.585 2.241 4.165", "W 1.586 -2.241 4.165"], "at_the_reference": ["Ge 0.000 0.000 0.000", "W 0.918 0.000 -2.605", "W -0.918 0.000 2.605", "W 0.919 2.264 1.302", "W -0.919 -2.264 -1.302", "W 0.920 -2.265 1.302", "W 2.770 -0.001 0.000", "W -0.920 2.265 -1.302", "W -2.770 0.001 0.000", "W 1.822 0.000 2.569", "W 1.826 2.223 -1.283", "W -1.826 -2.223 1.283", "W -1.822 0.000 -2.569", "W 1.825 -2.225 -1.284", "W -1.825 2.225 1.284", "W 3.651 -2.239 1.296", "W -3.651 2.239 -1.296", "W 3.651 2.239 1.296", "W -3.651 -2.239 -1.296", "W -0.001 -2.246 -3.878", "W 0.001 2.246 3.878", "W 0.000 2.245 -3.878", "W 0.000 -2.245 3.878", "W 0.000 4.482 0.000", "W -3.663 0.000 2.585", "W 3.663 0.000 -2.585"]}, "run_times": ["r²SCAN relaxation of the perfect crystal, in the DFT code (1 atoms): 11 s on 8 vCPUs (AMD EPYC).", "r²SCAN single points of the perfect crystal, in the DFT code (17 atoms): 306 s on 8 vCPUs (AMD EPYC).", "r²SCAN relaxations and single points along a slip, in the DFT code, 2 runs (17 atoms): 165 to 1,400 s each on 16 vCPUs (AMD EPYC).", "a search of a guest's sites and forms on the learned potential PET-MAD (102 atoms): 32 s on 16 vCPUs (Intel Xeon).", "r²SCAN runs of the wide cell without a guest, in the DFT code, 2 runs (102 atoms): 124 to 457 s each on 16 vCPUs (AMD EPYC).", "r²SCAN relaxation and single point of a guest at one site, in the DFT code, 5 runs (102 atoms): 1,380 to 1,929 s each on 16 vCPUs (Intel Xeon 6975P-C).", "PBEsol search for the perfect crystal's volume, in the DFT code (1 atoms): 5 s on 8 vCPUs (AMD EPYC).", "PBEsol single points on r²SCAN's structures, in the DFT code, 3 runs (102 atoms): 662 to 688 s each on 16 vCPUs (AMD EPYC 9755, Intel Xeon 6975P-C).", "RPBE search for the perfect crystal's volume, in the DFT code (1 atoms): 5 s on 8 vCPUs (AMD EPYC).", "RPBE single points on r²SCAN's structures, in the DFT code, 3 runs (102 atoms): 860 to 957 s each on 16 vCPUs (AMD EPYC 9755, Intel Xeon)."]}